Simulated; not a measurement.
{"formula": "Cs2KCmF6", "space_group": "P-1", "property": "orbital make-up of the electronic states", "method": {"name": "r²SCAN, with Löwdin's projections of the states", "program": "our DFT code", "known_error": "In our tests on 61 crystals, our DFT code and VASP agreed within 0.05 eV on a centre and 1 point on a share nine times in ten, but another choice of orbitals often changes a share by 10 to 60% of itself, and typically moves a centre by 0.1 eV, or by 0.3 for an early metal's d and 0.7 for a metal's p."}, "notes": ["Our DFT code projects the states on free atoms' orbitals, made orthogonal by Löwdin's method, and our own script averages over energy, so counts and shares are approximate.", "A shell's centre is the mean energy of the middle 80% of its filled states, over all its element's atoms, and its marks are the means around their 10% and 90% points. Its count includes its share of the bonds, so a formally empty shell has one too.", "What a shell has below the lowest energy that is counted, as in the 2s bands of N, O and F, is left out, so its count can be short.", "Energies are from the valence-band top, and states are counted down to −12 eV, or −17 for Cs 5p and K 3p. A shell may have gaps between its marks, so its centre is a mean and needn't be a level. Weight in a distant band can pull a mark far out, and the centre too.", "In reality the 5f states of Cm are much changed by spin–orbit coupling and by correlation, which are left out, so their figures are only a rough guide.", "The shares of the highest filled and the lowest empty state are means over any states that are degenerate with them. Those within 0.3 eV can differ, since a flatter band nearby can outweigh that state.", "The rest of the states lies in shells that aren't named, such as most elements' outer s, or in no orbital, as between the atoms. At the lowest empty state it is so large that the named shells are a poor description. Most metals' empty p shells aren't projected on, so their neighbours' counts and shares take in part of that weight.", "The empty d shell of Cs isn't projected on, so the other atoms' shares take in part of that weight.", "The d shell of Cm is wide enough to take in part of the neighbours' states, so its weight in the filled states can be too high.", "These states are calculated without spin–orbit coupling, which would split Cs 5p.", "The remaining notes are on the crystal's structure and ground state.", "Nearly all the compounds of Cm from which the hull is built are copies of like elements' compounds, so a missing competing phase is likelier than usual.", "The gap of a halide in r²SCAN is typically 25 to 35% too narrow, by our tests.", "With spin–orbit coupling a gap in r²SCAN is usually too narrow, so it needn't be nearer the real one than the gap without.", "r²SCAN can choose the wrong magnetic order, or give one to a crystal that really has none."], "caution": "The crystal's structure or ground state is in some doubt; see the notes after the results.", "structure": {"cell": {"a": 6.719, "b": 6.72, "c": 6.791, "alpha": 60.52, "beta": 60.4, "gamma": 89.99}, "sites": [["Cs", "2i", 0.2483, 0.7483, 0.5001], ["K", "1a", 0, 0, 0], ["Cm", "1e", 0.5, 0.5, 0], ["F", "2i", 0.2144, 0.3219, 0.9979], ["F", "2i", 0.2596, 0.2736, 0.4671], ["F", "2i", 0.326, 0.7917, 0.9898]], "relaxed_in": "r²SCAN", "starting_structure": "a guess, made by putting other elements into another crystal's structure, with its cell estimated from like compounds, by learned potentials and a fit to DFT's volumes"}, "values": {"filled_shells": {"Cs 5p": {"electrons_per_atom": 5.9, "centre_eV": -7.23, "lower_mark_eV": -7.4, "upper_mark_eV": -6.7}, "K 3p": {"electrons_per_atom": 6.0, "centre_eV": -11.52, "lower_mark_eV": -11.6, "upper_mark_eV": -11.5}, "Cm 6d": {"electrons_per_atom": 1.0, "centre_eV": -3.8, "lower_mark_eV": -5.9, "upper_mark_eV": -3.4}, "Cm 5f": {"electrons_per_atom": 7.1, "centre_eV": -0.42, "lower_mark_eV": -2.3, "upper_mark_eV": 0.0}, "F 2p": {"electrons_per_atom": 5.7, "centre_eV": -3.27, "lower_mark_eV": -4.0, "upper_mark_eV": -2.8}}, "shares_within_0.3_eV_of_the_valence_band_top_percent": {"Cm 5f": 83, "F 2p": 16, "the rest": 1}, "shares_within_0.3_eV_of_the_conduction_band_bottom_percent": {"Cm 5f": 95, "the rest": 5}, "shares_of_the_highest_filled_state_percent": {"Cm 5f": 82, "F 2p": 17, "the rest": 1}, "shares_of_the_lowest_empty_state_percent": {"the rest": 99}, "other_spins_edge_below_the_valence_band_top_eV": 2.72, "other_spins_edge_above_the_conduction_band_bottom_eV": 0.07, "top_and_bottom_have_opposite_spins": false}, "ground_state": {"method": "r²SCAN", "program": "our DFT code", "energy_above_hull_meV_per_atom": 9, "magnetic_order": "ferromagnetic", "kind_of_order_is_decided_in_this_method": false}, "notes_on_the_results": {"notes": ["The highest energy at which Cs 5p holds most of the states is −7.03 eV, and the next band begins 2.80 eV above that. The highest energy at which K 3p holds most of the states is −11.48 eV, and the next band begins 3.95 eV above that.", "The remaining notes are on the crystal's structure and ground state.", "The magnetic order is undecided, since the lowest states are too close to rank with confidence.", "The gap depends on the order: in r²SCAN and on the same k-points, another state, with opposed spins and no net moment, has a gap that is 0.07 eV wider."]}, "run_times": {"this_property": ["Our DFT code, r²SCAN single point with density of states (10 atoms, 5×5×5 k-mesh, 1,200-point k-mesh for the density of states, spin-polarised): 2.7 min on 16 vCPUs (Intel Xeon)."]}}